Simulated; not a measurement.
{"material": "amorphous SiO₂ on Si(001), slab 3 of 3", "what": "A dielectric film's permittivity, and the inverse capacitance of its ideal interface, calculated in r²SCAN+rVV10", "check_against_measurements": "Neither the interface capacitance nor the permittivity was checked against measurements on such a channel. On six capacitors the same method's interface capacitance failed its check, doing worse than guessing. So it is only this model interface's, and shouldn't be taken for a real device's.", "starting_cell": "A slab has 20 Å of the channel, at r²SCAN's lattice from VASP, under 15 Å of the insulator, in a cell of 59 Å² with vacuum on both sides. Hydrogen closes the channel's back, and one of its deep planes is held. The film is one small network of tetrahedra, which stands in for the glass but repeats with the cell. Its own bonds all join a cation to an anion, hydrogen closes its top, and the interface is abrupt, with no interlayer. By our own rule, the channel's 8 cut bonds go to the film's anions. 16 networks were annealed by switching bonds under a model of springs. The learned potential PET-MAD relaxed 12 of low energy, of which 12 kept their bonds. r²SCAN in our DFT code (PAW, 500 eV) relaxed the lowest 3 of those to 0.04 eV/Å. The runs that made it aren't among those below.", "relaxation": "r²SCAN+rVV10 in our DFT code relaxed that cell again, to 0.01 eV/Å, on r²SCAN's lattice, at which it leaves the channel in slight tension (about 0.6% in Ge), with no spin and with only its lowest 3 Å held. No atom moved more than 0.39 Å. It wasn't searched for unstable modes.", "warnings": ["The channel is only about 2 to 3 nm thick, so it is a quantum well and not a wafer's inversion layer. The inverse capacitance includes the carriers' depth in it, and so depends on its thickness, on their sign and density, and on whether the interface holds them. In many such cells they spread through the whole well.", "The k-mesh is too coarse to resolve the subbands away from Γ, or any other valleys, and there is no spin–orbit coupling. Neither effect was tested.", "So small a cell of a glass gives only rough values."], "definitions": "The permittivity is along the film's normal. For a film of thickness t, 1/C per area is t/(ε ε₀) plus this one interface's inverse capacitance, and a capacitor's other interface adds its own. t counts from an arbitrary plane between the two sides, at the height 27.95 Å in the structure below, and each Å by which that plane is moved into the film adds 11.29/ε m²/F. A negative value only means that the film acts thinner than t. The added oxide thickness is the same quantity in Å of SiO₂. The channel's quantum capacitance is left out, and is a further term in series, which can be far larger.", "with_relaxed_ions": {"method": "r²SCAN+rVV10, on 4×4 k-points with 0.026 eV of Fermi–Dirac smearing. A charged sheet over the film draws in 3×10¹² electrons per cm², and the values come from a straight line through the potential's change in the film. The ions relax in its field, at 0 K, with the film free along its normal and in shear but clamped in its plane. Constant forces cancel those that the first relaxation left.", "program": "Our DFT code (PAW, 500 eV)", "known_error": "The inverse capacitance depends on the model by several m²/F. Two of CaF₂ on Si(111), with 20 and 30 Å of Si, differ by 3.2. Four of SiO₂ on Si(001), with different bonding, were nearly 5 apart in a trial, which missed our bar of 2.9. The permittivity's error is unknown here. In thicker, unstrained crystalline films on metals it was a median of 4% from measurements, but four of five above 30 were 18 to 110% too high.", "warnings": ["Some of these results are doubtful; see the notes after them."], "why_null": "The film is too thin or uneven for one permittivity, which varies by 6% in its middle. The inverse capacitance's own estimated error is 1.3 m²/F.", "errors_from_the_lines_bend_and_any_leak_alone": {"permittivity": 0.2, "inverse_capacitance_m2_per_F": 1.0}, "static_permittivity": null, "inverse_interface_capacitance_m2_per_F": null, "added_oxide_thickness_A": null, "notes_on_the_results": {"warnings": ["The gate stack's results may be inaccurate because the permittivity varies by 5.5% near the middle of the film. Use a thicker film of one material."]}}, "with_frozen_ions": {"method": "r²SCAN+rVV10, on 4×4 k-points with 0.026 eV of Fermi–Dirac smearing. A charged sheet over the film draws in 3×10¹² electrons per cm², and the values come from a straight line through the potential's change in the film. The ions are frozen.", "program": "Our DFT code (PAW, 500 eV)", "known_error": "The inverse capacitance depends on the model by several m²/F. Two of CaF₂ on Si(111), with 20 and 30 Å of Si, differ by 3.2. Four of SiO₂ on Si(001), with different bonding, were nearly 5 apart in a trial, which missed our bar of 2.9. The permittivity's error is unknown here. In thicker, unstrained crystalline films on metals it was 5% too high on average.", "warnings": ["Some of these results are doubtful; see the notes after them."], "why_null": "The film is too thin or uneven for one permittivity, which varies by 4% in its middle. The inverse capacitance's own estimated error is 1.6 m²/F.", "errors_from_the_lines_bend_and_any_leak_alone": {"permittivity": 0.08, "inverse_capacitance_m2_per_F": 2.0}, "electronic_permittivity": null, "inverse_interface_capacitance_m2_per_F": null, "added_oxide_thickness_A": null, "notes_on_the_results": {"warnings": ["The gate stack's results may be inaccurate because the permittivity varies by 3.6% near the middle of the film. Use a thicker film of one material."]}}, "structure": {"about": "As relaxed above.", "cell_in_the_plane_A": [[7.693, 0.0], [0.0, 7.693]], "symbols": "Si Si Si Si Si Si Si Si Si Si Si Si Si Si Si Si Si Si Si Si Si Si Si Si Si Si Si Si Si Si Si Si Si Si Si Si Si Si Si Si Si Si Si Si Si Si Si Si Si Si Si Si Si Si Si Si Si Si Si Si Si Si Si Si H H H H H H H H Si Si Si Si Si Si Si Si Si Si Si Si Si Si Si Si Si Si Si O O O O O O O O O O O O O O O O O O O O O O O O O O O O O O O O O O O O O O O O H H H H", "positions_A": "7.28 3.86 27.70; 0.39 7.68 27.71; 3.55 0.04 27.72; 4.14 3.79 27.71; 7.68 5.77 26.39; 0.01 1.92 26.43; 3.86 5.76 26.46; 3.84 1.91 26.35; 1.93 5.73 25.07; 1.91 1.97 25.02; 5.75 5.81 25.05; 5.79 1.87 25.04; 1.93 3.86 23.65; 1.91 7.68 23.73; 5.76 7.69 23.65; 5.78 3.85 23.72; 7.68 3.85 22.33; 0.01 7.68 22.33; 3.82 7.69 22.33; 3.87 3.84 22.33; 7.69 5.77 20.96; 7.69 1.92 20.98; 3.85 5.77 20.98; 3.84 1.92 20.97; 1.92 5.76 19.61; 1.92 1.93 19.62; 5.77 5.78 19.61; 5.77 1.92 19.62; 1.92 3.84 18.25; 1.92 7.69 18.26; 5.77 7.69 18.25; 5.77 3.84 18.26; 7.69 3.85 16.90; 7.69 7.69 16.90; 3.84 7.69 16.90; 3.85 3.84 16.90; 7.69 5.77 15.54; 7.69 1.92 15.54; 3.85 5.77 15.54; 3.85 1.92 15.54; 1.92 5.77 14.19; 1.92 1.92 14.18; 5.77 5.77 14.19; 5.77 1.92 14.18; 1.92 3.85 12.83; 1.92 7.69 12.83; 5.77 7.69 12.83; 5.77 3.85 12.83; 0.00 3.85 11.47; 0.00 7.69 11.47; 3.85 7.69 11.47; 3.85 3.85 11.47; 0.00 5.77 10.11; 0.00 1.92 10.11; 3.85 5.77 10.11; 3.85 1.92 10.11; 1.92 5.77 8.75; 1.92 1.92 8.75; 5.77 5.77 8.75; 5.77 1.92 8.76; 1.92 3.85 7.41; 1.92 0.00 7.41; 5.77 0.00 7.41; 5.77 3.85 7.41; 0.80 3.85 6.50; 3.05 3.85 6.50; 0.80 0.00 6.50; 3.05 0.00 6.50; 4.64 0.00 6.50; 6.90 0.00 6.50; 4.64 3.85 6.50; 6.90 3.85 6.50; 0.06 4.07 38.30; 4.24 7.59 39.66; 5.26 1.39 42.03; 2.37 5.76 32.05; 6.73 6.71 40.98; 1.43 6.74 38.96; 1.79 3.52 29.88; 2.13 1.06 31.52; 5.93 5.19 36.12; 5.12 2.13 31.88; 7.15 3.76 41.39; 0.09 5.03 33.85; 0.59 1.29 36.98; 1.47 2.26 34.19; 5.37 5.14 31.76; 5.20 0.40 36.82; 5.83 7.62 29.93; 4.50 2.66 34.75; 1.31 2.20 43.29; 0.72 2.78 37.59; 4.52 1.42 35.78; 0.41 3.46 34.05; 3.95 5.59 32.43; 3.63 1.58 31.71; 1.53 1.98 30.32; 1.14 5.28 38.32; 5.06 4.04 35.37; 7.16 7.66 29.04; 5.71 3.79 28.20; 4.50 0.24 29.05; 6.75 0.80 36.98; 5.28 3.61 31.24; 6.42 4.56 37.53; 1.45 5.78 33.38; 2.88 6.74 39.65; 1.97 7.67 28.18; 0.78 3.22 42.12; 6.59 5.26 32.79; 1.16 1.34 35.47; 6.45 0.25 42.00; 1.92 4.48 31.17; 4.23 1.04 40.82; 5.07 6.54 36.35; 0.34 7.06 40.10; 6.04 1.04 31.10; 1.33 1.31 32.89; 5.41 2.24 33.47; 5.66 6.12 30.52; 1.42 0.21 37.84; 2.13 7.15 31.23; 6.92 5.32 41.79; 5.46 6.56 39.99; 0.50 3.99 29.04; 7.25 5.60 35.27; 7.33 3.66 39.79; 5.88 2.87 41.84; 2.96 2.89 34.30; 4.46 0.60 38.23; 3.15 3.67 29.01; 1.79 0.94 42.68; 0.20 1.91 44.23; 2.41 2.87 44.01; 4.57 1.34 43.32"}, "run_times": ["r²SCAN+rVV10 relaxation of the stack in our DFT code (135 atoms): 390 s on 16 vCPUs (AMD EPYC).", "r²SCAN+rVV10 gating of the stack with frozen ions in our DFT code (135 atoms): 470 s on 16 vCPUs (AMD EPYC).", "r²SCAN+rVV10 gating of the stack with relaxed ions in our DFT code (135 atoms): 1,341 s on 32 vCPUs (AMD EPYC)."]}